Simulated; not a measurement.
{"property": "nucleation of a metal on a surface: a small cluster, flat against heaped", "metal": "Au", "atoms": 5, "substrate": "TiN(111), with a full layer of NH in the places of the next N", "series": ["Au clusters on TiN(111), with a full layer of NH in the places of the next N, by the number of atoms", "Clusters of 5 atoms on TiN(111), with a full layer of NH in the places of the next N, by the metal", "Clusters of 5 Au atoms, by the substrate"], "slab": "The slab was cut from the bulk crystal, with 7 atomic layers, of which 4 are Ti. The lowest 3 are held at the bulk's places. A held layer of O covers its back. Its cell has 120 atoms. The full, ordered layer is an idealised ending.", "method": "Plane-wave PAW DFT, with a dipole correction, a 3×3 k-mesh and 0.15 eV of Gaussian smearing, from which the energies are extrapolated to none. r²SCAN+rVV10 (cutoff 570 eV) chose the structures. RPBE (510 eV) and PBEsol (510 eV) relaxed those again wherever they give a value, with no wider search. All are on r²SCAN+rVV10's lattice. In the DFT code each final energy had a search for lower electronic states with collinear spins, which doesn't try every magnetic order. There is no spin–orbit, zero-point or thermal term, and no vibrations were calculated. The free atom is in each method's lowest state, which needn't be the real atom's.", "search": "The learned potentials PET-MAD-S v1.6.0 and PET-OMat-S v1.0.0 (with D3) and a third one relaxed 490 random, grown and altered starts, and any that split or came within 4.3 Å of its periodic image was dropped. r²SCAN+rVV10 at 450 eV on a 2×2 k-mesh shifted off Γ began to relax 22 of their low structures, and went on with 8, of which 4 had the full settings. A potential also chose some of the relaxations' steps, but every structure here ends on DFT's own forces (at most 0.06 eV/Å, or 0.08 in the other relaxed methods).", "definitions": "A cluster is heaped if an atom sits on top of others, or stands over 1.2 Å above one and clearly further from the slab, so an upright one counts. Any other is called flat, and can be tilted, puckered or even three-dimensional. Either may be a saddle. One under which a bond of the slab has parted counts apart, as reacted. Reactions, alloying and defects weren't searched for. But for their difference, the energies are of the lower of flat and heaped, and a positive binding is a gain.", "known_errors": "This method missed our own marks against measurements. In r²SCAN+rVV10, dimers' binding on metals had a median error of 47% (0.09 eV; always guessing the measured median gives 34%), too strong in 6 of 14, with the right sign in 10 of 11 changes over 0.1 eV. Lone atoms' binding, nearly all on metals, had a median error of 26% (0.53 eV; always guessing the measured median gives 15%), too strong in 21 of 26, with the right sign in 48 of 62 changes over 0.1 eV. Whether the flat cluster of six is the lower gave the observed wetting in 50 of 59 pairs, and wrongly said 'wets' in 9 and 'does not wet' in 0, while guessing that metals alone are wetted gets 50. No nitride, silica or passivated face was among these. A search of twice the effort from another seed, on 25 random pairs of this sort, ended over 0.1 eV lower for 8 of 129 structures and as much higher for 1 (by at most 1.2 eV, or 11% of that one's binding against free atoms). It found 6 forms that the first hadn't, and missed 3. With a denser mesh (and a metal one layer thicker) or a wider sheet, the binding per atom of 12 clusters of four against free atoms moved by at most 0.09 eV (2%). Heaped less flat moved by at most 0.11 eV (10% of its mean size), but for one case whose new search missed the lowest heap, by 2.0 eV.", "doubts": ["Some of these results are doubtful; see the notes after them."], "energies_eV": {"heaped less flat, for the whole cluster (positive if flat is lower)": {"r²SCAN+rVV10": 0.81, "RPBE": 0.79, "PBEsol": 0.6}, "binding per atom, against lone adatoms": {"r²SCAN+rVV10": 0.71, "RPBE": 0.52, "PBEsol": 0.64}, "binding of the last atom, against a lone adatom": {"r²SCAN+rVV10": 1.2, "RPBE": 0.87, "PBEsol": 0.9}, "energy per atom over the bulk metal": {"r²SCAN+rVV10": 1.39, "RPBE": 0.81, "PBEsol": 1.37}, "binding per atom, against free atoms": {"r²SCAN+rVV10": 2.43, "RPBE": 1.65, "PBEsol": 2.36}, "binding against two clusters, of 3 and 2 atoms": {"r²SCAN+rVV10": 1.16, "RPBE": 0.72, "PBEsol": 0.95}}, "agreement_on_the_sign": {"heaped less flat, for the whole cluster (positive if flat is lower)": "all 3 methods agree", "binding per atom, against lone adatoms": "all 3 methods agree"}, "structures_in_r²SCAN+rVV10": {"surface_cell_ang": [[10.35, 0.0], [-5.17, 8.96]], "flat": {"shape": "planar", "raised_atoms": 0, "distances_between_neighbours_ang": [2.58, 2.58, 2.6, 2.71, 2.71, 2.81, 2.81], "each_atom's_nearest_in_the_slab_ang": ["H 2.48, H 2.62", "H 2.58, H 2.74, H 2.77", "H 2.47, H 2.60, H 2.82", "H 2.47, H 2.64, H 2.77", "H 2.49, H 2.64"], "heights_over_the_clean_slab's_highest_atom_but_H_ang": [3.11, 3.08, 3.03, 3.03, 3.11], "largest_move_of_a_slab_atom_but_H_ang": 0.04, "bader_charge_e": -0.64, "atoms'_Hirshfeld_moments_muB": [0.0, 0.0, 0.0, 0.0, 0.0], "moment_of_the_cell_muB": 0.0, "work_function_eV": 4.91, "binding_within_the_cluster_lifted_off_and_frozen_eV": 9.38, "binding_of_that_frozen_cluster_to_the_slab_eV": 2.74, "distance_to_its_periodic_image_ang": 5.8, "atoms_from_its_middle_ang": ["Au 0.92 -2.58 0.04", "Au 1.04 0.00 0.01", "Au -1.46 -1.29 -0.04", "Au -1.45 1.30 -0.04", "Au 0.95 2.57 0.04"], "nearest_slab_atoms_ang": ["H -2.88 -1.45 -2.06", "H -2.88 1.39 -2.06", "H -0.36 -2.92 -2.06", "H -0.37 2.86 -2.06", "H -0.46 -0.04 -2.09", "H 2.08 -1.52 -2.06", "H 2.08 1.45 -2.06", "H 2.16 4.40 -2.05", "H 2.16 -4.48 -2.05"]}, "heaped": {"shape": "three-dimensional", "raised_atoms": 2, "distances_between_neighbours_ang": [2.57, 2.6, 2.63, 2.63, 2.72, 2.74], "each_atom's_nearest_in_the_slab_ang": ["H 2.56", "H 3.18", "N 2.11, H 2.32, H 2.42", "H 2.38, H 2.60", "H 2.40, H 2.50, H 2.62"], "heights_over_the_clean_slab's_highest_atom_but_H_ang": [3.24, 4.01, 1.98, 3.05, 2.9], "largest_move_of_a_slab_atom_but_H_ang": 0.15, "bader_charge_e": -0.37, "atoms'_Hirshfeld_moments_muB": [0.0, 0.0, 0.0, 0.2, 0.2], "moment_of_the_cell_muB": 0.5, "work_function_eV": 4.53, "binding_within_the_cluster_lifted_off_and_frozen_eV": 8.65, "binding_of_that_frozen_cluster_to_the_slab_eV": 2.67, "distance_to_its_periodic_image_ang": 5.7, "atoms_from_its_middle_ang": ["Au 0.12 -0.07 0.21", "Au -1.07 -2.25 0.97", "Au -2.08 -1.05 -1.06", "Au 2.59 0.84 0.01", "Au 0.43 2.52 -0.13"], "nearest_slab_atoms_ang": ["N -2.90 -0.43 -2.90", "H -3.60 0.12 -2.37", "H 2.30 -0.38 -2.02", "H -0.27 3.84 -2.01", "H -0.09 -2.01 -2.05", "H -0.27 1.08 -2.04", "H 2.23 2.41 -2.03", "H -2.94 -3.55 -2.00", "N -0.26 -2.00 -3.06", "H 4.68 0.97 -2.02", "Ti -2.04 -1.98 -4.02", "N -2.90 -3.50 -3.01", "N -0.30 3.98 -3.04", "N 2.28 -0.49 -3.05", "N -0.28 1.01 -3.07"]}}, "lone_adatom": {"binding_against_the_free_atom_eV": {"r²SCAN+rVV10": 1.71, "RPBE": 1.13, "PBEsol": 1.72}, "in_r²SCAN+rVV10": {"each_atom's_nearest_in_the_slab_ang": ["H 2.22, H 2.22, H 2.22"], "heights_over_the_clean_slab's_highest_atom_but_H_ang": [2.69], "largest_move_of_a_slab_atom_but_H_ang": 0.05, "bader_charge_e": -0.55, "atoms'_Hirshfeld_moments_muB": [0.0], "moment_of_the_cell_muB": 0.0, "work_function_eV": 4.43}}, "free_atom's_unpaired_electrons": {"r²SCAN+rVV10": 1.0, "RPBE": 1.0, "PBEsol": 1.0}, "bulk_metal_cohesive_energy_eV": {"r²SCAN+rVV10": 3.82, "RPBE": 2.46, "PBEsol": 3.73}, "clean_slab_in_r²SCAN+rVV10": {"work_function_eV": 2.51}, "other_runs": "Those of the lone adatom, the clean slab and the other references are in this pair's record of two atoms, and each smaller cluster's in its own.", "notes_on_the_results": {"doubts": ["The lone adatom is only metastable. A separate search found one that stretches or opens a bond of the surface, and is more strongly bound by 0.83 eV in r²SCAN+rVV10 (33% of its binding) and 0.43 eV in RPBE (27% of its binding).", "With 4 and 5 Au a learned potential gave a lower structure that came too near its periodic image, such as an endless chain, so a larger cell may hold a lower and longer shape."]}, "run_times": ["relaxations with a learned potential, and not DFT, 5 runs (125 atoms): 1 to 13 s each on one shared H100.", "search for a cluster's structures on the learned potential PET-MAD-S v1.6.0 (125 atoms): 797 s on 8 vCPUs (AMD EPYC).", "search for a cluster's structures on the learned potential PET-OMat-S v1.0.0 (125 atoms): 416 s on 8 vCPUs (Intel Xeon).", "r²SCAN+rVV10 points of a first look at a cluster, in the DFT code, 8 runs (125 atoms): 116 to 202 s each on 8 vCPUs (AMD EPYC 9755).", "r²SCAN+rVV10 points of a first look at a cluster (first steps chosen on PET-MAD-S v1.6.0, corrected to them), in the DFT code, 7 runs (125 atoms): 117 to 274 s each on 8 vCPUs (AMD EPYC 9755, Intel Xeon).", "r²SCAN+rVV10 points of a first look at a cluster (first steps chosen on PET-OMat-S v1.0.0, corrected to them), in the DFT code, 7 runs (125 atoms): 129 to 196 s each on 8 vCPUs (AMD EPYC 9755, Intel Xeon).", "r²SCAN+rVV10 points that relax a cluster (first steps chosen on PET-OMat-S v1.0.0, corrected to them), in the DFT code, 3 runs (125 atoms): 116 to 255 s each on 8 vCPUs (AMD EPYC 9755, Intel Xeon).", "r²SCAN+rVV10 points that relax a cluster (first steps chosen on PET-MAD-S v1.6.0, corrected to them), in the DFT code (125 atoms): 99 s on 8 vCPUs (AMD EPYC 9755).", "r²SCAN+rVV10 points that relax a cluster, with the search for lower states (first steps chosen on PET-MAD-S v1.6.0, corrected to them), in the DFT code, 2 runs (125 atoms): 1,297 to 2,263 s each on 32 vCPUs (Intel Xeon).", "r²SCAN+rVV10 points that relax a cluster, with the search for lower states, in the DFT code (125 atoms): 1,043 s on 32 vCPUs (AMD EPYC 9755).", "r²SCAN+rVV10 points that relax a cluster, with the search for lower states (first steps chosen on PET-OMat-S v1.0.0, corrected to them), in the DFT code (125 atoms): 1,976 s on 32 vCPUs (Intel Xeon).", "RPBE points that relax a cluster, with the search for lower states, in the DFT code (125 atoms): 455 s on 32 vCPUs (Intel Xeon).", "PBEsol points that relax a cluster, with the search for lower states, in the DFT code (125 atoms): 303 s on 32 vCPUs (Intel Xeon).", "r²SCAN+rVV10 single points of a cluster lifted off its slab, with the search for lower states, in the DFT code, 2 runs (5 atoms): 141 to 273 s each on 8 vCPUs (AMD EPYC 9755, Intel Xeon).", "RPBE points that relax a cluster, with the search for lower states (first steps chosen on PET-MAD-S v1.6.0, corrected to them), in the DFT code (125 atoms): 1,725 s on 32 vCPUs (AMD EPYC 9755).", "PBEsol points that relax a cluster, with the search for lower states (first steps chosen on PET-MAD-S v1.6.0, corrected to them), in the DFT code (125 atoms): 592 s on 32 vCPUs (AMD EPYC 9755)."]}